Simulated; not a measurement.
{"formula": "NiGe4", "space_group": "I4/mmm", "property": "plasma frequency and Fermi velocity", "method": {"name": "r²SCAN", "program": "The DFT code and BoltzTraP2 26.3.1", "known_error": "In our tests on 28 metals, its plasma frequencies missed the measured ones by 13% in the median and were mostly too high, most of all in the magnets Fe and FeSn, at 1.7 and 2.6 times the measured."}, "notes": ["BoltzTraP2 interpolated the bands from 1391 irreducible k-points. The sums over the Fermi surface are at 300 K, without spin–orbit coupling. The plasma frequency is Drude's, unscreened. All electrons are taken to have one mean free path λ, which isn't calculated. Correlations that make electrons heavier are left out."], "caution": "The crystal's structure or ground state is in some doubt; see the notes after the results.", "structure": {"cell": {"a": 3.954, "c": 10.934}, "sites": [["Ni", "2a", 0, 0, 0], ["Ge", "8g", 0, 0.5, 0.1331]], "relaxed_in": "r²SCAN", "starting_structure": "a guess, made by putting other elements into a known structure and scaling its cell"}, "values": {"plasma_frequency_eV": 7.39, "rms_fermi_velocity_1e5_m_per_s": 9.77, "resistivity_times_mean_free_path_1e-16_ohm_m2": 9.21, "lowest_plasma_frequency_eV": 6.82, "highest_plasma_frequency_eV": 7.66, "resistivity_times_mean_free_path_along_best_axis_1e-16_ohm_m2": 8.82, "resistivity_times_mean_free_path_along_worst_axis_1e-16_ohm_m2": 10.1}, "ground_state": {"method": "r²SCAN", "program": "dft", "energy_above_hull_meV_per_atom": 194, "magnetic_order": "none"}, "notes_on_the_results": {"notes": ["The plasma frequency is 7.66 eV in the ab plane and 6.82 along c, with a root mean square of 7.39. On their own k-mesh, these sums have 0.37 states per eV and atom at the Fermi level.", "The resistivity times λ is 8.82 × 10⁻¹⁶ Ω m² in the ab plane and 10.1 along c, with a harmonic mean of 9.21.", "The remaining notes are on the crystal's structure and ground state.", "The crystal's relaxation moved far from the starting structure.", "The crystal's relaxation began in space group Ccce with 10 atoms in the primitive cell, and ended within 0.03 Å of the higher symmetry of space group I4/mmm."]}, "run_times": {"this_property": ["r²SCAN single point with band energies, 5 runs (5 atoms, 512 k-points): from 9 s (bands at 89 k-points) to 18 s (bands at 320 k-points) on 4 vCPUs (AMD EPYC), summing to 68 s.", "r²SCAN single point with band energies, 2 runs (5 atoms, 512 k-points): 8 s (bands at 525 k-points) and 11 s (bands at 1,391 k-points) on 16 vCPUs (AMD EPYC).", "BoltzTraP2, band interpolation and Boltzmann transport, 4 runs (5 atoms, 4 bands): from 9 s (89 irreducible k-points) to 23 s (1,391 irreducible k-points) on 4 vCPUs (AMD EPYC), summing to 51 s.", "Together these used 13 vCPU-minutes."]}}